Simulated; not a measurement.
{"property": "nucleation of a metal on a surface: a small cluster, flat against heaped", "metal": "Sb", "atoms": 5, "substrate": "Ag(111)", "series": ["Sb clusters on Ag(111), by the number of atoms", "Clusters of 5 atoms on Ag(111), by the metal", "Clusters of 5 Sb atoms, by the substrate"], "slab": "The slab was cut from the bulk crystal, and its lowest 32 atoms are held. Its cell has 64 atoms.", "method": "Plane-wave PAW DFT, with a dipole correction, a 3×3 k-mesh and 0.15 eV of Gaussian smearing, from which the energies are extrapolated to none. r²SCAN+rVV10 (cutoff 450 eV) chose the structures. RPBE (420 eV) and PBEsol (420 eV) relaxed those again wherever they give a value, with no wider search. Each of these has its own lattice constant. In the DFT code each final energy had a search for lower electronic states with collinear spins, which doesn't try every magnetic order. There is no spin–orbit, zero-point or thermal term, and no vibrations were calculated. The free atom is in each method's lowest state, which needn't be the real atom's.", "search": "The learned potentials PET-MAD-S v1.6.0 and PET-OMat-S v1.0.0 (with D3) relaxed 220 random, grown and altered starts, and any that split or came within 4.3 Å of its periodic image was dropped. r²SCAN+rVV10 at 450 eV on a 2×2 k-mesh shifted off Γ began to relax 10 of their low structures, and went on with 3, of which 3 had the full settings. A potential also chose some of the relaxations' steps, but every structure here ends on DFT's own forces (at most 0.06 eV/Å, or 0.08 in the other relaxed methods).", "definitions": "A cluster is heaped if an atom sits on top of others, or stands over 1.2 Å above one and clearly further from the slab, so an upright one counts. Any other is called flat, and can be tilted, puckered or even three-dimensional. Either may be a saddle. One under which a bond of the slab has parted counts apart, as reacted. Reactions, alloying and defects weren't searched for. But for their difference, the energies are of the lower of flat and heaped, and a positive binding is a gain.", "known_errors": "This method missed our own marks against measurements. In r²SCAN+rVV10, dimers' binding on metals had a median error of 47% (0.09 eV; always guessing the measured median gives 34%), too strong in 6 of 14, with the right sign in 10 of 11 changes over 0.1 eV. Lone atoms' binding, nearly all on metals, had a median error of 26% (0.53 eV; always guessing the measured median gives 15%), too strong in 21 of 26, with the right sign in 48 of 62 changes over 0.1 eV. Whether the flat cluster of six is the lower gave the observed wetting in 50 of 59 pairs, and wrongly said 'wets' in 9 and 'does not wet' in 0, while guessing that metals alone are wetted gets 50. No nitride, silica or passivated face was among these. A search of twice the effort from another seed, on 25 random pairs of this sort, ended over 0.1 eV lower for 8 of 129 structures and as much higher for 1 (by at most 1.2 eV, or 11% of that one's binding against free atoms). It found 6 forms that the first hadn't, and missed 3. With a denser mesh (and a metal one layer thicker) or a wider sheet, the binding per atom of 12 clusters of four against free atoms moved by at most 0.09 eV (2%). Heaped less flat moved by at most 0.11 eV (10% of its mean size), but for one case whose new search missed the lowest heap, by 2.0 eV.", "energies_eV": {"heaped less flat, for the whole cluster (positive if flat is lower)": {"r²SCAN+rVV10": 0.92, "RPBE": 0.67, "PBEsol": 0.98}, "binding per atom, against lone adatoms": {"r²SCAN+rVV10": 0.44, "RPBE": 0.41, "PBEsol": 0.44}, "binding of the last atom, against a lone adatom": {"r²SCAN+rVV10": 0.42, "RPBE": 0.36, "PBEsol": 0.39}, "binding per atom, against free atoms": {"r²SCAN+rVV10": 3.13, "RPBE": 2.45, "PBEsol": 3.43}, "binding against two clusters, of 3 and 2 atoms": {"r²SCAN+rVV10": 0.45, "RPBE": 0.29, "PBEsol": 0.38}}, "agreement_on_the_sign": {"heaped less flat, for the whole cluster (positive if flat is lower)": "all 3 methods agree", "binding per atom, against lone adatoms": "all 3 methods agree"}, "structures_in_r²SCAN+rVV10": {"surface_cell_ang": [[11.53, 0.0], [5.77, 9.99]], "flat": {"shape": "planar", "raised_atoms": 0, "distances_between_neighbours_ang": [2.88, 2.88, 2.89, 2.93, 2.93], "each_atom's_nearest_in_the_slab_ang": ["Ag 2.86, Ag 2.92, Ag 2.92", "Ag 2.81, Ag 3.01, Ag 3.11", "Ag 2.85, Ag 2.96, Ag 2.96", "Ag 2.81, Ag 3.01, Ag 3.10", "Ag 2.85, Ag 2.96, Ag 2.96"], "heights_over_the_clean_slab's_highest_atom_but_H_ang": [2.33, 2.43, 2.41, 2.43, 2.41], "largest_move_of_a_slab_atom_but_H_ang": 0.08, "bader_charge_e": 0.19, "atoms'_Hirshfeld_moments_muB": [0.0, 0.0, 0.0, 0.0, 0.0], "moment_of_the_cell_muB": 0.0, "work_function_eV": 4.34, "binding_within_the_cluster_lifted_off_and_frozen_eV": 8.86, "binding_of_that_frozen_cluster_to_the_slab_eV": 6.79, "distance_to_its_periodic_image_ang": 6.7, "atoms_from_its_middle_ang": ["Sb 0.00 2.39 -0.07", "Sb -2.43 0.75 0.03", "Sb -1.44 -1.95 0.01", "Sb 2.43 0.76 0.03", "Sb 1.44 -1.95 0.00"], "nearest_slab_atoms_ang": ["Ag 1.44 1.56 -2.47", "Ag -1.44 1.56 -2.47", "Ag 1.46 -3.52 -2.38", "Ag -1.47 -3.52 -2.38", "Ag 0.00 4.08 -2.38", "Ag 2.90 -0.98 -2.38", "Ag 0.00 -1.02 -2.40", "Ag -2.90 -0.98 -2.38", "Ag 4.32 1.51 -2.32", "Ag -4.32 1.51 -2.32"]}, "heaped": {"shape": "three-dimensional", "raised_atoms": 1, "distances_between_neighbours_ang": [2.84, 2.86, 2.86, 2.88, 2.94], "each_atom's_nearest_in_the_slab_ang": ["Ag 2.85, Ag 2.86, Ag 2.93", "Ag 2.85, Ag 2.88, Ag 3.03", "Ag 2.81, Ag 2.93, Ag 3.04", "Ag 2.72, Ag 2.79, Ag 2.89", "Ag 3.70"], "heights_over_the_clean_slab's_highest_atom_but_H_ang": [2.33, 2.41, 2.41, 2.2, 3.67], "largest_move_of_a_slab_atom_but_H_ang": 0.11, "bader_charge_e": 0.1, "atoms'_Hirshfeld_moments_muB": [0.0, 0.0, 0.0, 0.0, 0.0], "moment_of_the_cell_muB": 0.0, "work_function_eV": 4.48, "binding_within_the_cluster_lifted_off_and_frozen_eV": 8.28, "binding_of_that_frozen_cluster_to_the_slab_eV": 6.44, "distance_to_its_periodic_image_ang": 5.5, "atoms_from_its_middle_ang": ["Sb -0.40 2.33 -0.28", "Sb -2.20 -2.20 -0.19", "Sb 0.74 -2.34 -0.19", "Sb 2.47 2.40 -0.41", "Sb -0.62 -0.18 1.07"], "nearest_slab_atoms_ang": ["Ag 2.34 3.96 -2.62", "Ag 3.81 1.29 -2.59", "Ag 0.91 -3.69 -2.65", "Ag -0.57 3.92 -2.64", "Ag -1.97 -3.64 -2.64", "Ag 0.92 1.34 -2.60", "Ag -3.43 -1.11 -2.56", "Ag -0.57 -1.13 -2.51", "Ag -1.99 1.39 -2.56", "Ag 2.31 -1.17 -2.51"]}}, "lone_adatom": {"binding_against_the_free_atom_eV": {"r²SCAN+rVV10": 2.69, "RPBE": 2.04, "PBEsol": 2.99}, "in_r²SCAN+rVV10": {"each_atom's_nearest_in_the_slab_ang": ["Ag 2.69, Ag 2.69, Ag 2.70"], "heights_over_the_clean_slab's_highest_atom_but_H_ang": [2.05], "largest_move_of_a_slab_atom_but_H_ang": 0.1, "bader_charge_e": 0.04, "atoms'_Hirshfeld_moments_muB": [0.0], "moment_of_the_cell_muB": 0.0, "work_function_eV": 4.66}}, "free_atom's_unpaired_electrons": {"r²SCAN+rVV10": 3.0, "RPBE": 3.0, "PBEsol": 3.0}, "clean_slab_in_r²SCAN+rVV10": {"work_function_eV": 4.53}, "other_runs": "Those of the lone adatom, the clean slab and the other references are in this pair's record of two atoms, and each smaller cluster's in its own.", "run_times": ["search for a cluster's structures on the learned potential PET-MAD-S v1.6.0 (69 atoms): 528 s on 8 vCPUs (AMD EPYC).", "search for a cluster's structures on the learned potential PET-OMat-S v1.0.0 (69 atoms): 539 s on 8 vCPUs (AMD EPYC).", "r²SCAN+rVV10 points of a first look at a cluster (first steps chosen on PET-MAD-S v1.6.0, corrected to them), in the DFT code, 5 runs (69 atoms): 17 to 19 s each on one H100.", "r²SCAN+rVV10 points of a first look at a cluster (first steps chosen on PET-OMat-S v1.0.0, corrected to them), in the DFT code, 5 runs (69 atoms): 16 to 17 s each on one H100.", "r²SCAN+rVV10 points that relax a cluster, with the search for lower states (first steps chosen on PET-MAD-S v1.6.0, corrected to them), in the DFT code, 2 runs (69 atoms): 37 to 45 s each on one H100.", "r²SCAN+rVV10 points that relax a cluster, with the search for lower states (first steps chosen on PET-OMat-S v1.0.0, corrected to them), in the DFT code (69 atoms): 34 s on one H100.", "RPBE points that relax a cluster, with the search for lower states (first steps chosen on PET-MAD-S v1.6.0, corrected to them), in the DFT code, 2 runs (69 atoms): 28 to 29 s each on one H100.", "PBEsol points that relax a cluster, with the search for lower states (first steps chosen on PET-MAD-S v1.6.0, corrected to them), in the DFT code, 2 runs (69 atoms): 27 to 30 s each on one H100.", "r²SCAN+rVV10 single points of a cluster lifted off its slab, with the search for lower states, in the DFT code, 2 runs (5 atoms): 9 to 10 s each on one H100."]}